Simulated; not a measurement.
{"formula": "Ge2P2S6", "space_group": "P2_1/c", "property": "elastic stiffness", "method": {"name": "r²SCAN, from the stresses under strains of about 1% with the atoms relaxed, at 0 K", "program": "dft", "known_error": "In our tests of r²SCAN on semiconductors and insulators without moments, the bulk modulus was typically 6% from the measured one (167 crystals), and the shear modulus 4%, mostly too high (57)."}, "notes": ["The constants are the independent ones, in Voigt's notation, with x along a and y in the plane of a and b.", "The first three moduli are a polycrystal's, as Hill's means of Reuss's and Voigt's bounds, and they give the sound speeds and the Debye temperature. The hydrostatic bulk modulus is a single crystal's, in the limit of zero pressure. The minimum conductivity is Cahill's estimate of what vibrations alone would carry in the same solid fully disordered, at high temperature, and isn't the crystal's.", "An elastically stable crystal can still have unstable vibrations.", "The remaining notes are on the crystal's structure and ground state.", "The gap in r²SCAN is typically 20 to 30% too narrow, by our tests."], "caution": "Some of these results are doubtful; see the notes after them.", "structure": {"cell": {"a": 6.346, "b": 7.65, "c": 11.441, "beta": 123.63}, "sites": [["Ge", "4e", 0.2522, 0.1827, 0.2061], ["P", "4e", 0.3734, 0.6021, 0.4231], ["S", "4e", 0.1416, 0.0094, 0.732], ["S", "4e", 0.1818, 0.6905, 0.5076], ["S", "4e", 0.4017, 0.2006, 0.5665]], "relaxed_in": "r²SCAN", "starting_structure": "a guess, made by putting other elements into another crystal's structure, and relaxing or resizing it with learned potentials"}, "values": {"bulk_modulus_GPa": 20.1, "shear_modulus_GPa": 13.4, "young_modulus_GPa": 32.9, "poisson_ratio": 0.23, "elastically_stable": true, "elastic_constants_GPa": {"C11": 80.2, "C12": 12.3, "C13": 12.2, "C22": 19.0, "C23": 14.9, "C33": 26.9, "C44": 21.1, "C55": 19.0, "C66": 14.7, "C15": -4.7, "C25": 1.1, "C35": 4.2, "C46": -2.3}, "density_g_per_cm3": 2.87, "hydrostatic_bulk_modulus_GPa": 17.4, "bulk_modulus_bounds_GPa": [17.4, 22.8], "shear_modulus_bounds_GPa": [10.0, 16.7], "universal_anisotropy_index": 3.6, "bulk_over_shear_modulus": 1.5, "young_moduli_along_x_y_z_GPa": [69.8, 10.3, 14.5], "linear_compressibilities_along_x_y_z_per_TPa": [4.04, 38.9, 14.5], "longitudinal_sound_speed_km_per_s": 3.64, "transverse_sound_speed_km_per_s": 2.16, "mean_sound_speed_km_per_s": 2.39, "debye_temperature_K": 250, "minimum_lattice_thermal_conductivity_W_per_m_K": 0.55}, "ground_state": {"method": "r²SCAN", "program": "dft", "energy_above_hull_meV_per_atom": 46, "magnetic_order": "none"}, "notes_on_the_results": {"notes": ["The crystal is so anisotropic that its polycrystal's shear modulus, and what follows from that, is only a rough guide.", "The remaining notes are on the crystal's structure and ground state.", "Another structure of this formula, one built by analogy with a form of SnPS₃, in space group Pc, whose strongest bonds, judged by their lengths, form layers, lies 19 meV per atom below the crystal."]}, "run_times": {"this_property": ["r²SCAN relaxation in a fixed cell for the elastic constants, 9 runs (20 atoms, 54 k-points): from 14 s (4 steps) to 34 s (6 steps) on 16 vCPUs (AMD EPYC), summing to 3.8 min."]}}